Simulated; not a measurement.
{"formula": "CrZr3Te8", "space_group": "R-3m", "property": "magnetic ground state among collinear orders", "method": {"name": "r²SCAN+rVV10", "program": "dft", "known_error": "On metals of V to Ni other than oxides and halides in our tests, it told rightly whether a magnet has a net moment or is an antiferromagnet in 82 of 96, made strong magnets' net moments 14% too large on average, and gave moments to 13 of 22 that have no magnetic order. Its competing phases and elements may have used any of our builds. Put on one zero, their energies agreed within 0.13 meV per atom in nine of ten, but about one magnetic run in fifty ended in another state."}, "notes": ["The moments are spins alone, and a site's is that within a sphere whose radius is about 0.4 of its atom's shortest bond.", "A label such as Te2 counts that element's sites, in the structure's order.", "The values with spin–orbit coupling rest on a further run, with no atom moved and the spins started along c. All the others leave it out.", "Plain r²SCAN's moments in the antiferromagnetic metals that we tested were about right where the measured ones are large, but 1 to 2 μB too high where those are about 2 μB or less. Plain r²SCAN also gives moments, small or large, to many metals that have no magnetic order."], "caution": "Some of these results are doubtful; see the notes after them.", "structure": {"cell": {"a": 7.837, "c": 20.821}, "sites": [["Cr", "3a", 0, 0, 0], ["Zr", "9e", 0.5, 0, 0], ["Te", "6c", 0, 0, 0.2468], ["Te", "18h", 0.1601, 0.8399, 0.0836]], "relaxed_in": "r²SCAN+rVV10", "starting_structure": "a guess, made by putting other elements into a known structure and scaling its cell"}, "values": {"magnetic_order": "antiferromagnetic", "kind_of_order_is_decided_in_this_method": true, "net_moment_μB_per_formula_unit": 0.0, "site_moments_μB": {"Cr": [3.1, -3.1], "Te2": [0.04, -0.04]}, "with_spin_orbit": {"sizes_of_spin_moments_μB": {"Cr": 3.11}}, "without_it_on_the_same_k_points": {"sizes_of_spin_moments_μB": {"Cr": 3.1}}, "list_of_orders": [{"order": "the ground state's order (spins opposed in 2/3 of the Cr–Cr pairs at 7.84 Å and 2/3 at 8.29 Å)", "energy_meV_per_magnetic_atom": -12.1}, {"order": "spins opposed in 2/3 of the Cr–Cr pairs at 7.84 Å and 1/3 at 8.29 Å", "energy_meV_per_magnetic_atom": -10.8}, {"order": "spins opposed in none of the Cr–Cr pairs at 7.84 Å and all at 8.29 Å", "energy_meV_per_magnetic_atom": -4.1}, {"order": "parallel spins", "energy_meV_per_magnetic_atom": 0}]}, "ground_state": {"method": "r²SCAN+rVV10", "program": "dft", "energy_above_hull_meV_per_atom": 43}, "notes_on_the_results": {"notes": ["By their coarse meshes of k-points, the list's energies can be several meV off.", "The crystal's relaxation began in space group C2/m with 12 atoms in the primitive cell, and ended within 0.03 Å of the higher symmetry of space group R-3m.", "Spins are opposed in 2/3 of the Cr–Cr pairs at 7.84 Å and in 2/3 at 8.29 Å. The spins form alternating (012) layers, 5.7 Å apart. With its spins parallel, the net moment is 2.93 μB per formula unit, which counts the spin outside the spheres too.", "This is the lowest state found from eight collinear starts. The list's distances and energies, per Cr, are from rougher runs with fewer k-points, on the structure relaxed from parallel spins. With the two compared states relaxed and with the full k-points, this state lies 17.1 meV per Cr below parallel spins."]}}